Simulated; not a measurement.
{"formula": "Mn3Ga2Cr12Se24", "space_group": "I-4m2", "property": "orbital make-up of the electronic states", "method": {"name": "r²SCAN, with Löwdin's projections of the states", "program": "our DFT code", "known_error": "In our tests on 61 crystals, our DFT code and VASP agreed within 0.05 eV on a centre and 1 point on a share nine times in ten, but another choice of orbitals often changes a share by 10 to 60% of itself, and typically moves a centre by 0.1 eV, or by 0.3 for an early metal's d and 0.7 for a metal's p."}, "notes": ["Our DFT code projects the states on free atoms' orbitals, made orthogonal by Löwdin's method, and our own script averages over energy, so counts and shares are approximate.", "A shell's centre is the mean energy of the middle 80% of its filled states, over all its element's atoms, and its marks are the means around their 10% and 90% points. Its count includes its share of the bonds, so a formally empty shell has one too.", "Energies are from the valence-band top, and states are counted down to −12 eV, or −17 for Ga 4s, Ga 4p, Cr 3d and Se 4p. A shell may have gaps between its marks, so its centre is a mean and needn't be a level. Weight in a distant band can pull a mark far out, and the centre too.", "The shares of the highest filled and the lowest empty state are means over any states that are degenerate with them. Those within 0.3 eV can differ, since a flatter band nearby can outweigh that state.", "The rest of the states lies in shells that aren't named, such as most elements' outer s, or in no orbital, as between the atoms. Most metals' empty p shells aren't projected on, so their neighbours' counts and shares take in part of that weight.", "These states are calculated without spin–orbit coupling, which would split Se 4p.", "The remaining notes are on the crystal's structure and ground state.", "r²SCAN can choose the wrong magnetic order, or give one to a crystal that really has none."], "caution": "The crystal's structure or ground state is in some doubt; see the notes after the results.", "structure": {"cell": {"a": 7.489, "c": 31.746}, "sites": [["Mn", "2a", 0, 0, 0], ["Mn", "4f", 0, 0.5, 0.0835], ["Ga", "4e", 0, 0, 0.3305], ["Cr", "8i", 0.2362, 0, 0.7923], ["Cr", "8i", 0.2476, 0, 0.128], ["Cr", "8i", 0.2489, 0, 0.4576], ["Se", "8i", 0.2279, 0, 0.8713], ["Se", "8i", 0.2302, 0, 0.5377], ["Se", "8i", 0.2325, 0, 0.2062], ["Se", "8i", 0.2655, 0, 0.3764], ["Se", "8i", 0.2698, 0, 0.7116], ["Se", "8i", 0.2716, 0, 0.0466]], "relaxed_in": "r²SCAN", "starting_structure": "a guess, made by putting other elements into another crystal's structure, and relaxing or resizing it with learned potentials"}, "values": {"filled_shells": {"Mn 3d": {"electrons_per_atom": 5.3, "centre_eV": -3.43, "lower_mark_eV": -4.7, "upper_mark_eV": -1.8}, "Ga 4s": {"electrons_per_atom": 1.1, "centre_eV": -7.76, "lower_mark_eV": -13.8, "upper_mark_eV": -4.1}, "Ga 4p": {"electrons_per_atom": 1.7, "centre_eV": null, "lower_mark_eV": null, "upper_mark_eV": -2.0}, "Cr 3d": {"electrons_per_atom": 4.7, "centre_eV": -2.28, "lower_mark_eV": -4.7, "upper_mark_eV": -1.1}, "Se 4p": {"electrons_per_atom": 4.7, "centre_eV": -3.03, "lower_mark_eV": -5.1, "upper_mark_eV": -1.1}}, "shares_within_0.3_eV_of_the_valence_band_top_percent": {"Se 4p": 72, "Cr 3d": 21, "Mn 3d": 4, "the rest": 3}, "shares_within_0.3_eV_of_the_conduction_band_bottom_percent": {"Cr 3d": 53, "Se 4p": 20, "Ga 4s": 11, "Mn 3d": 1, "Ga 4p": 1, "the rest": 14}, "shares_of_the_highest_filled_state_percent": {"Se 4p": 86, "Cr 3d": 6, "Mn 3d": 6, "the rest": 3}, "shares_of_the_lowest_empty_state_percent": {"Cr 3d": 37, "Ga 4s": 30, "Se 4p": 19, "the rest": 14}, "other_spins_edge_below_the_valence_band_top_eV": 0.47, "other_spins_edge_above_the_conduction_band_bottom_eV": 0.13, "top_and_bottom_have_opposite_spins": true}, "ground_state": {"method": "r²SCAN", "program": "our DFT code", "energy_above_hull_meV_per_atom": 1, "magnetic_order": "ferromagnetic", "kind_of_order_is_decided_in_this_method": false}, "notes_on_the_results": {"notes": ["Part of Ga 4p lies far down, among the s bands, which pull its lower mark down to −13.4 eV, and can pull its centre too, which comes out at −6.35 eV, so neither is given as a value.", "The remaining notes are on the crystal's structure and ground state.", "The magnetic order is undecided, since the lowest states are too close to rank with confidence.", "The gap depends on the order: in r²SCAN and on the same k-points, another state, with opposed spins and no net moment, has a gap that is 0.25 eV wider.", "Without a U, the gap in r²SCAN of a compound with moments on an open d shell can be several times too narrow."]}, "run_times": {"this_property": ["Our DFT code, r²SCAN single point with density of states (41 atoms, 4×4×4 k-mesh, 8×8×8 k-mesh for the density of states, spin-polarised): 9.7 min on 16 vCPUs (AMD EPYC)."]}}